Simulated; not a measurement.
{"what_changes": "the metal's precursor", "about": "These values are gathered from the members' own records, and the series may have further members that aren't given here. A pair of members is compared in the methods that have both. The methods disagree on it if two put it in opposite orders, each by more than any stated margin, and it's otherwise too close to tell if one is within that margin. Signs are counted likewise. A percentage is null where the mean size is within the margin. Agreement between methods doesn't show that they're right.", "quantities": [{"quantity": "the lowest temperature at which the film grows, limited or not, in K", "methods_and_checks": ["Our own mean-field simulations of thermal ALD on one face of the film, every 25 °C from 50 to 650 °C, with rate constants from plane-wave DFT: rev-vdW-DF2's structures and vibrations, and each functional's single points. The model has only the film's own surface and buries free carbon only where a quantity says so, so it can miss the decomposition that ends a real window. It assumes that by-products never return, so that an uphill cycle can run, that a dose of Si or B limits itself, and that just one layer of a compound film can react in a cycle, and mixes freely. It also assumes that H and a co-reactant's own species don't crowd the precursor's, though in DFT's layers they do. Many windows rest on that, so a note gives rev-vdW-DF2's value with shared crowding where it differs. Each cycle has its own list of steps, whose choice can change a carbon-bearing precursor's growth hundreds of times, and decide whether there is any. A full layer can jam, since a step's products need their whole size in it, which can give a false lack of growth. Growth counts as the film's where it's near its composition, the precursor doesn't go on depositing with its residues, and no one foreign solid stays favoured, with over one atom a nm² of its foreign elements on the face, through all the doses (in unlimited growth, the precursor's) of the last cycle, or of most of the last ones where they swing. One usually is after some dose, so a real film may be impure. Growth doesn't count as self-limited where a longer dose of the precursor, or of a co-reactant with Al or Zn, was found to raise the deposit steeply, to several layers. All four functionals put every checked deposition from a halide, a carbonyl or RuO4 too far uphill, by about half of its enthalpy's mean size, so a lack of growth, or etching, may be false even where they agree. This model missed our pass mark against published processes (70% of each outcome right, and temperatures within 50 K, better than guessing their median and 75% in order). So did an earlier version, whose cases guided its changes. It ran at its own doses, on flat faces, and is fitted to no case, but wasn't built blind to any. Growth counted, self-limited or not, at any temperature that the paper tried, unless one foreign solid stayed favoured. The figures are rev-vdW-DF2's. Its new cases are too few for a pass. Of 6 processes that grew the metal, it grew it in 3, but all of those are just old cases with one more dose. In 6 that grew an oxide or a nitride, it grew no metal, but nothing else either. For 7 precursors, its temperatures of decomposition were a mean 219 K from the published ones (42% of the absolute temperature; +162 K with its sign), or 120 K (23%; +40 K) if their carbon can become graphite, against 85 K for guessing their median. Many of the published ones are only upper bounds, and one is disputed. On the old cases, which are no test of the changes, it grew the metal in 19 of the 24 that did (RPBE in 4, and rev-vdW-DF2 in 2 if every adsorbate crowds every other), and wrongly in 3 of the 11 that didn't. It was off by 78 K (16%; +58 K) in 18 lowest reported temperatures of growth, against 47 K for guessing, and by 267 K (50%; +255 K) in 8 of decomposition, or 126 K (24%; +37 K) with graphite, against 86 K. Temperatures outside 50 to 650 °C count as those ends, and without graphite 9 of the 15 precursors didn't decompose below 650 °C. Most of the processes that grew the metal burn the ligands of Ru, Rh or Ir, and none confirms the model's growth from a chloride, or of a silicide or an aluminide. The model also missed our pass mark on published processes for Co, Cu, Ni, Pt, W and four nitrides, with no silicide or aluminide among them. They were listed beforehand, but the model was then changed after runs on closely related cycles, and a few weren't calculated. In rev-vdW-DF2 it grew the metal in 13 of 15 that did (7 if every adsorbate crowds every other, and 4 in RPBE), though two of those were only a Cu precursor's own decomposition. The count stayed at 13 until more of nitrogen's steps were added, which made it 14, but that came after these results had been seen, so the gain is no test. It grew the metal in just 2 of 12 more that had been set aside as poorer tests. It grew a conducting nitride in 2 of 10 that did, and only from 450 °C. Of 28 that gave an oxide, another nitride or nothing, it wrongly grew the conductor in 11 (4 with that crowding), and nothing in 14. With O₂ or O₃ as the only co-reactant, all 12 processes of Co, Cu, Ni and W really gave oxides, but it gave the metal in 7. It was off by a mean 122 K (23% of the absolute temperature; +89 K with its sign) in 11 lowest reported temperatures of growth, most of all on the nitrides, against 79 K for guessing their median. In 11 temperatures of decomposition, many only bounds and none on Cu or Ni, it was off by 264 K (51%; +264 K), or 135 K (26%; +84 K) with graphite, against 66 K. Those figures count as 650 °C the 2 that didn't grow below that, and the 7 that didn't decompose (1 with graphite)."], "members": [{"member": "Ni(CH2CHCH2)2", "note": "None up to 923 K in r²SCAN+rVV10 and RPBE. With shared crowding, none. At 175 °C rev-vdW-DF2 favours solid C after Ni(CH2CHCH2)2, by 1.37 eV an atom; and C after Si2Cl6, by 1.07 eV an atom. The model keeps such atoms on top, for another dose to remove, so a real film may be less pure, or that solid. Any metal from the precursor by itself grows at this compound face's rates, though it would soon cover the face, so such growth may be false. That run has only the shared steps, and may crowd the precursor's own O, N or Si differently, so either result may be false. As the precursor lands, a ligand already lets go of much of its hold on the metal, so its binding includes that, and its first barriers aren't those of the whole molecule. Whether a search finds such a form is partly chance, and can make similar precursors' binding differ by over 2 eV. The precursor's carbon has no sink in the model's main runs, so any that stays shuts the face, and limits the growth by assumption. A lack of deposition by the precursor alone, or a window's upper end, is therefore no sign that it's stable. In the other limit, if its carbon can also become graphite with no barrier, which may be too easy, the precursor alone first goes on depositing at 125 °C in rev-vdW-DF2. In rev-vdW-DF2 at 175 °C more of the metal goes into Ni31Si12 than into Ni2Si. It counts as the film because the whole deposit is within 9 at.% of its composition. Growth counts as self-limited at 150 to 175 °C in optB88-vdW, though it's unlimited at a lower temperature. Only thresholds tell the two apart, so it may still rise in step with the dose.", "rev-vdW-DF2": 448.0, "optB88-vdW": 448.0}, {"member": "Ni(CH2CHCH2)Cp", "note": "None up to 923 K in RPBE. With shared crowding, none. At 275 °C rev-vdW-DF2 favours solid C after Ni(CH2CHCH2)Cp, by 1.60 eV an atom; and C after Si2Cl6, by 1.66 eV an atom. The model keeps such atoms on top, for another dose to remove, so a real film may be less pure, or that solid. Any metal from the precursor by itself grows at this compound face's rates, though it would soon cover the face, so such growth may be false. As the precursor lands, a ligand already lets go of much of its hold on the metal, so its binding includes that, and its first barriers aren't those of the whole molecule. Whether a search finds such a form is partly chance, and can make similar precursors' binding differ by over 2 eV. The precursor's carbon has no sink in the model's main runs, so any that stays shuts the face, and limits the growth by assumption. A lack of deposition by the precursor alone, or a window's upper end, is therefore no sign that it's stable. In the other limit, if its carbon can also become graphite with no barrier, which may be too easy, the precursor alone first goes on depositing at 475 °C in rev-vdW-DF2. In rev-vdW-DF2 at 150 to 400 °C a dose converts or removes nearly all of the main solid in the one layer within reach, so with a deeper reach it might go on.", "rev-vdW-DF2": 398.0, "r²SCAN+rVV10": 498.0, "optB88-vdW": 423.0}, {"member": "Ni(CO)4", "note": "None up to 923 K in rev-vdW-DF2, r²SCAN+rVV10, optB88-vdW and RPBE. Any metal from the precursor by itself grows at this compound face's rates, though it would soon cover the face, so such growth may be false. The precursor's carbon has no sink in the model's main runs, so any that stays shuts the face, and limits the growth by assumption. A lack of deposition by the precursor alone, or a window's upper end, is therefore no sign that it's stable. In the other limit, if its carbon can also become graphite with no barrier, which may be too easy, the precursor alone first goes on depositing at 50 °C in rev-vdW-DF2."}, {"member": "Ni(EtCp)2", "note": "None up to 923 K in RPBE. With shared crowding, none. At 125 °C rev-vdW-DF2 favours solid C after Ni(EtCp)2, by 1.13 eV an atom; and C after Si2Cl6, by 1.39 eV an atom. The model keeps such atoms on top, for another dose to remove, so a real film may be less pure, or that solid. Any metal from the precursor by itself grows at this compound face's rates, though it would soon cover the face, so such growth may be false. At 600 to 625 °C in rev-vdW-DF2 the deposit rises in step with the precursor's dose, though the precursor alone deposits almost nothing. That run has only the shared steps, and may crowd the precursor's own O, N or Si differently, so either result may be false. The precursor's carbon has no sink in the model's main runs, so any that stays shuts the face, and limits the growth by assumption. A lack of deposition by the precursor alone, or a window's upper end, is therefore no sign that it's stable. In the other limit, if its carbon can also become graphite with no barrier, which may be too easy, the precursor alone first goes on depositing at 225 °C in rev-vdW-DF2.", "rev-vdW-DF2": 348.0, "r²SCAN+rVV10": 648.0, "optB88-vdW": 423.0}, {"member": "Ni(Me-amd)2", "note": "None up to 923 K in rev-vdW-DF2, r²SCAN+rVV10, optB88-vdW and RPBE. Any metal from the precursor by itself grows at this compound face's rates, though it would soon cover the face, so such growth may be false. As the precursor lands, a ligand already lets go of much of its hold on the metal, so its binding includes that, and its first barriers aren't those of the whole molecule. Whether a search finds such a form is partly chance, and can make similar precursors' binding differ by over 2 eV. The precursor's carbon has no sink in the model's main runs, so any that stays shuts the face, and limits the growth by assumption. A lack of deposition by the precursor alone, or a window's upper end, is therefore no sign that it's stable. In the other limit, if its carbon can also become graphite with no barrier, which may be too easy, the precursor alone first goes on depositing at 50 °C in rev-vdW-DF2."}, {"member": "Ni(PF3)4", "note": "None up to 923 K in RPBE. Any metal from the precursor by itself grows at this compound face's rates, though it would soon cover the face, so such growth may be false. Growth counts as self-limited at 125 °C in optB88-vdW, though it's unlimited at a lower temperature. Only thresholds tell the two apart, so it may still rise in step with the dose.", "rev-vdW-DF2": 373.0, "r²SCAN+rVV10": 498.0, "optB88-vdW": 448.0}, {"member": "Ni(dmap)2", "note": "None up to 923 K in RPBE. With shared crowding, none. The cycles already deposit from 423 K in r²SCAN+rVV10 (solid Si3N4), and only the favouring of that solid keeps this from counting. How much of it would form wasn't calculated. At 375 °C, in most or all of the last cycles, rev-vdW-DF2 favours solid SiO2 after Ni(dmap)2, by 0.87 eV an atom; and SiO2 after Si2Cl6, by 1.23 eV an atom. The model keeps such atoms on top, for another dose to remove, so a real film may be less pure, or that solid. Any metal from the precursor by itself grows at this compound face's rates, though it would soon cover the face, so such growth may be false. The precursor's carbon has no sink in the model's main runs, so any that stays shuts the face, and limits the growth by assumption. A lack of deposition by the precursor alone, or a window's upper end, is therefore no sign that it's stable. In the other limit, if its carbon can also become graphite with no barrier, which may be too easy, the precursor alone first goes on depositing at 425 °C in rev-vdW-DF2. At 375 °C in r²SCAN+rVV10 the cycles don't settle, but swing, and their mean is given. Such swings need the model's uniform layer, and may not be real. In rev-vdW-DF2 at 375 °C a dose converts or removes nearly all of the main solid in the one layer within reach, so with a deeper reach it might go on.", "rev-vdW-DF2": 523.0, "r²SCAN+rVV10": 498.0, "optB88-vdW": 398.0}, {"member": "Ni(iPr-amd)2", "note": "None up to 923 K in rev-vdW-DF2, r²SCAN+rVV10, optB88-vdW and RPBE. The cycles already deposit from 498 K in r²SCAN+rVV10 (solid Si3N4), and only the favouring of that solid keeps this from counting. How much of it would form wasn't calculated. Any metal from the precursor by itself grows at this compound face's rates, though it would soon cover the face, so such growth may be false. The precursor's carbon has no sink in the model's main runs, so any that stays shuts the face, and limits the growth by assumption. A lack of deposition by the precursor alone, or a window's upper end, is therefore no sign that it's stable."}, {"member": "Ni(iPr-dad)2", "note": "None up to 923 K in RPBE. With shared crowding, 498 K. The cycles already deposit from 473 K in r²SCAN+rVV10 (solid Si3N4) and 423 K in optB88-vdW (solid Si3N4), and only the favouring of that solid keeps this from counting. How much of it would form wasn't calculated. The model keeps such atoms on top, for another dose to remove, so a real film may be less pure, or that solid. Any metal from the precursor by itself grows at this compound face's rates, though it would soon cover the face, so such growth may be false. At 250 to 275 °C in optB88-vdW the deposit rises in step with the precursor's dose, though the precursor alone deposits almost nothing. That run has only the shared steps, and may crowd the precursor's own O, N or Si differently, so either result may be false. The precursor's carbon has no sink in the model's main runs, so any that stays shuts the face, and limits the growth by assumption. A lack of deposition by the precursor alone, or a window's upper end, is therefore no sign that it's stable. In the other limit, if its carbon can also become graphite with no barrier, which may be too easy, the precursor alone first goes on depositing at 225 °C in rev-vdW-DF2. Only thresholds tell the two apart, so it may still rise in step with the dose.", "rev-vdW-DF2": 548.0, "r²SCAN+rVV10": 598.0, "optB88-vdW": 498.0}, {"member": "Ni(tmeda)Cl2", "note": "None up to 923 K in RPBE. With shared crowding, none. Any metal from the precursor by itself grows at this compound face's rates, though it would soon cover the face, so such growth may be false. The precursor's carbon has no sink in the model's main runs, so any that stays shuts the face, and limits the growth by assumption. A lack of deposition by the precursor alone, or a window's upper end, is therefore no sign that it's stable. That rate is an upper bound, and the pressure can be several powers of ten off, so any etching, onset or end of growth there is unsure. Each functional takes free Ni(tmeda)Cl2 at its own lowest spin, with 0 unpaired electrons in rev-vdW-DF2, but 2 in r²SCAN+rVV10 and 2 in RPBE. On the face they all began from rev-vdW-DF2's spin, so one that favours another may bind it too weakly, by up to several tenths of an eV.", "rev-vdW-DF2": 348.0, "r²SCAN+rVV10": 348.0, "optB88-vdW": 398.0}, {"member": "NiCl2", "note": "None up to 923 K in RPBE. With shared crowding, none. The model keeps such atoms on top, for another dose to remove, so a real film may be less pure, or that solid. For this halide the functionals may err downhill. rev-vdW-DF2's enthalpy of NiCl2(g) → Ni(s) + Cl2(g) at 25 °C is 0.29 eV, 63% under CCSD(T)'s 0.78 (which uses the metal's measured sublimation), and optB88-vdW's is near it. So their growth, above all by the precursor alone, may be false or begin too cold. Any metal from the precursor by itself grows at this compound face's rates, though it would soon cover the face, so such growth may be false. In rev-vdW-DF2 NiCl2's dose is over 10,000 times its vapour pressure at 50 to 275 °C, so it would probably just condense there. The model doesn't let it, so any growth there may be false. In rev-vdW-DF2 at 125 to 400 °C a dose converts or removes nearly all of the main solid in the one layer within reach, so with a deeper reach it might go on.", "rev-vdW-DF2": 373.0, "r²SCAN+rVV10": 373.0, "optB88-vdW": 398.0}, {"member": "NiCp(NO)", "note": "None up to 923 K in RPBE. With shared crowding, none. The cycles already deposit from 373 K in rev-vdW-DF2 (solid SiO2), 398 K in r²SCAN+rVV10 (solid SiO2) and 398 K in optB88-vdW (solid SiO2), and only the favouring of that solid keeps this from counting. How much of it would form wasn't calculated. At 275 °C rev-vdW-DF2 favours solid C after NiCp(NO), by 0.43 eV an atom; and C after Si2Cl6, by 0.52 eV an atom. The model keeps such atoms on top, for another dose to remove, so a real film may be less pure, or that solid. As the precursor lands, a ligand already lets go of much of its hold on the metal, so its binding includes that, and its first barriers aren't those of the whole molecule. Whether a search finds such a form is partly chance, and can make similar precursors' binding differ by over 2 eV. The precursor's carbon has no sink in the model's main runs, so any that stays shuts the face, and limits the growth by assumption. A lack of deposition by the precursor alone, or a window's upper end, is therefore no sign that it's stable. In the other limit, if its carbon can also become graphite with no barrier, which may be too easy, the precursor alone first goes on depositing at 475 °C in rev-vdW-DF2. In rev-vdW-DF2 at 275 °C more of the metal goes into Ni31Si12 than into Ni2Si. It counts as the film because the whole deposit is within 9 at.% of its composition. At 125 °C in r²SCAN+rVV10; 375 °C in optB88-vdW the cycles don't settle, but swing, and their mean is given. Such swings need the model's uniform layer, and may not be real.", "rev-vdW-DF2": 423.0, "r²SCAN+rVV10": 448.0, "optB88-vdW": 448.0}, {"member": "NiCp2", "note": "None up to 923 K in RPBE. With shared crowding, 798 K. The model keeps such atoms on top, for another dose to remove, so a real film may be less pure, or that solid. The precursor's carbon has no sink in the model's main runs, so any that stays shuts the face, and limits the growth by assumption. A lack of deposition by the precursor alone, or a window's upper end, is therefore no sign that it's stable. In the other limit, if its carbon can also become graphite with no barrier, which may be too easy, the precursor alone first goes on depositing at 450 °C in rev-vdW-DF2.", "rev-vdW-DF2": 448.0, "r²SCAN+rVV10": 423.0, "optB88-vdW": 423.0}], "agreement": {"margin": 25.0, "all methods": {"on_each_member's_sign": {"agree": 10, "disagree": 0}, "on_each_pair's_order": {"agree": 11, "disagree": 11, "too_close_to_tell": 23}}, "optB88-vdW against rev-vdW-DF2": {"on_each_member's_sign": {"agree": 10, "disagree": 0}, "on_each_pair's_order": {"agree": 12, "disagree": 3, "too_close_to_tell": 30}, "mean_difference": 7.5, "mean_absolute_difference_as_percent_of_the_mean_size": 11.2, "mean_absolute_difference_in_changes_between_members_as_percent_of_their_mean_size": 85.6}, "r²SCAN+rVV10 against rev-vdW-DF2": {"on_each_member's_sign": {"agree": 9, "disagree": 0}, "on_each_pair's_order": {"agree": 15, "disagree": 8, "too_close_to_tell": 13}, "mean_difference": 61.1, "mean_absolute_difference_as_percent_of_the_mean_size": 17.2, "mean_absolute_difference_in_changes_between_members_as_percent_of_their_mean_size": 131.1}}}, {"quantity": "the lowest temperature at which the precursor by itself goes on depositing its metal, or a carbide, nitride, oxide or phosphide of it, in K", "methods_and_checks": ["Our own mean-field simulations of thermal ALD on one face of the film, every 25 °C from 50 to 650 °C, with rate constants from plane-wave DFT: rev-vdW-DF2's structures and vibrations, and each functional's single points. The model has only the film's own surface and buries free carbon only where a quantity says so, so it can miss the decomposition that ends a real window. It assumes that by-products never return, so that an uphill cycle can run, that a dose of Si or B limits itself, and that just one layer of a compound film can react in a cycle, and mixes freely. It also assumes that H and a co-reactant's own species don't crowd the precursor's, though in DFT's layers they do. Many windows rest on that, so a note gives rev-vdW-DF2's value with shared crowding where it differs. Each cycle has its own list of steps, whose choice can change a carbon-bearing precursor's growth hundreds of times, and decide whether there is any. A full layer can jam, since a step's products need their whole size in it, which can give a false lack of growth. Growth counts as the film's where it's near its composition, the precursor doesn't go on depositing with its residues, and no one foreign solid stays favoured, with over one atom a nm² of its foreign elements on the face, through all the doses (in unlimited growth, the precursor's) of the last cycle, or of most of the last ones where they swing. One usually is after some dose, so a real film may be impure. Growth doesn't count as self-limited where a longer dose of the precursor, or of a co-reactant with Al or Zn, was found to raise the deposit steeply, to several layers. All four functionals put every checked deposition from a halide, a carbonyl or RuO4 too far uphill, by about half of its enthalpy's mean size, so a lack of growth, or etching, may be false even where they agree. This model missed our pass mark against published processes (70% of each outcome right, and temperatures within 50 K, better than guessing their median and 75% in order). So did an earlier version, whose cases guided its changes. It ran at its own doses, on flat faces, and is fitted to no case, but wasn't built blind to any. Growth counted, self-limited or not, at any temperature that the paper tried, unless one foreign solid stayed favoured. The figures are rev-vdW-DF2's. Its new cases are too few for a pass. Of 6 processes that grew the metal, it grew it in 3, but all of those are just old cases with one more dose. In 6 that grew an oxide or a nitride, it grew no metal, but nothing else either. For 7 precursors, its temperatures of decomposition were a mean 219 K from the published ones (42% of the absolute temperature; +162 K with its sign), or 120 K (23%; +40 K) if their carbon can become graphite, against 85 K for guessing their median. Many of the published ones are only upper bounds, and one is disputed. On the old cases, which are no test of the changes, it grew the metal in 19 of the 24 that did (RPBE in 4, and rev-vdW-DF2 in 2 if every adsorbate crowds every other), and wrongly in 3 of the 11 that didn't. It was off by 78 K (16%; +58 K) in 18 lowest reported temperatures of growth, against 47 K for guessing, and by 267 K (50%; +255 K) in 8 of decomposition, or 126 K (24%; +37 K) with graphite, against 86 K. Temperatures outside 50 to 650 °C count as those ends, and without graphite 9 of the 15 precursors didn't decompose below 650 °C. Most of the processes that grew the metal burn the ligands of Ru, Rh or Ir, and none confirms the model's growth from a chloride, or of a silicide or an aluminide. The model also missed our pass mark on published processes for Co, Cu, Ni, Pt, W and four nitrides, with no silicide or aluminide among them. They were listed beforehand, but the model was then changed after runs on closely related cycles, and a few weren't calculated. In rev-vdW-DF2 it grew the metal in 13 of 15 that did (7 if every adsorbate crowds every other, and 4 in RPBE), though two of those were only a Cu precursor's own decomposition. The count stayed at 13 until more of nitrogen's steps were added, which made it 14, but that came after these results had been seen, so the gain is no test. It grew the metal in just 2 of 12 more that had been set aside as poorer tests. It grew a conducting nitride in 2 of 10 that did, and only from 450 °C. Of 28 that gave an oxide, another nitride or nothing, it wrongly grew the conductor in 11 (4 with that crowding), and nothing in 14. With O₂ or O₃ as the only co-reactant, all 12 processes of Co, Cu, Ni and W really gave oxides, but it gave the metal in 7. It was off by a mean 122 K (23% of the absolute temperature; +89 K with its sign) in 11 lowest reported temperatures of growth, most of all on the nitrides, against 79 K for guessing their median. In 11 temperatures of decomposition, many only bounds and none on Cu or Ni, it was off by 264 K (51%; +264 K), or 135 K (26%; +84 K) with graphite, against 66 K. Those figures count as 650 °C the 2 that didn't grow below that, and the 7 that didn't decompose (1 with graphite)."], "members": [{"member": "Ni(CH2CHCH2)2", "note": "With shared crowding, 323 K. Any metal from the precursor by itself grows at this compound face's rates, though it would soon cover the face, so such growth may be false. That run has only the shared steps, and may crowd the precursor's own O, N or Si differently, so either result may be false. As the precursor lands, a ligand already lets go of much of its hold on the metal, so its binding includes that, and its first barriers aren't those of the whole molecule. Whether a search finds such a form is partly chance, and can make similar precursors' binding differ by over 2 eV. The precursor's carbon has no sink in the model's main runs, so any that stays shuts the face, and limits the growth by assumption. A lack of deposition by the precursor alone, or a window's upper end, is therefore no sign that it's stable. In the other limit, if its carbon can also become graphite with no barrier, which may be too easy, the precursor alone first goes on depositing at 125 °C in rev-vdW-DF2.", "rev-vdW-DF2": 398.0, "r²SCAN+rVV10": 423.0, "optB88-vdW": 398.0, "RPBE": 373.0}, {"member": "Ni(CH2CHCH2)Cp", "note": "No temperature can be given in rev-vdW-DF2, optB88-vdW and RPBE. With shared crowding, 673 K. Any metal from the precursor by itself grows at this compound face's rates, though it would soon cover the face, so such growth may be false. As the precursor lands, a ligand already lets go of much of its hold on the metal, so its binding includes that, and its first barriers aren't those of the whole molecule. Whether a search finds such a form is partly chance, and can make similar precursors' binding differ by over 2 eV. The precursor's carbon has no sink in the model's main runs, so any that stays shuts the face, and limits the growth by assumption. A lack of deposition by the precursor alone, or a window's upper end, is therefore no sign that it's stable. In the other limit, if its carbon can also become graphite with no barrier, which may be too easy, the precursor alone first goes on depositing at 475 °C in rev-vdW-DF2.", "r²SCAN+rVV10": 873.0}, {"member": "Ni(CO)4", "note": "Perhaps lower in rev-vdW-DF2, r²SCAN+rVV10, optB88-vdW and RPBE. Any metal from the precursor by itself grows at this compound face's rates, though it would soon cover the face, so such growth may be false. The precursor's carbon has no sink in the model's main runs, so any that stays shuts the face, and limits the growth by assumption. A lack of deposition by the precursor alone, or a window's upper end, is therefore no sign that it's stable. In the other limit, if its carbon can also become graphite with no barrier, which may be too easy, the precursor alone first goes on depositing at 50 °C in rev-vdW-DF2.", "rev-vdW-DF2": 323.0, "r²SCAN+rVV10": 323.0, "optB88-vdW": 323.0, "RPBE": 323.0}, {"member": "Ni(EtCp)2", "note": "No temperature can be given in r²SCAN+rVV10 and RPBE. Any metal from the precursor by itself grows at this compound face's rates, though it would soon cover the face, so such growth may be false. At 600 to 625 °C in rev-vdW-DF2 the deposit rises in step with the precursor's dose, though the precursor alone deposits almost nothing. That run has only the shared steps, and may crowd the precursor's own O, N or Si differently, so either result may be false. The precursor's carbon has no sink in the model's main runs, so any that stays shuts the face, and limits the growth by assumption. A lack of deposition by the precursor alone, or a window's upper end, is therefore no sign that it's stable. In the other limit, if its carbon can also become graphite with no barrier, which may be too easy, the precursor alone first goes on depositing at 225 °C in rev-vdW-DF2.", "rev-vdW-DF2": 498.0, "optB88-vdW": 498.0}, {"member": "Ni(Me-amd)2", "note": "Perhaps lower in rev-vdW-DF2, r²SCAN+rVV10, optB88-vdW and RPBE. Any metal from the precursor by itself grows at this compound face's rates, though it would soon cover the face, so such growth may be false. As the precursor lands, a ligand already lets go of much of its hold on the metal, so its binding includes that, and its first barriers aren't those of the whole molecule. Whether a search finds such a form is partly chance, and can make similar precursors' binding differ by over 2 eV. The precursor's carbon has no sink in the model's main runs, so any that stays shuts the face, and limits the growth by assumption. A lack of deposition by the precursor alone, or a window's upper end, is therefore no sign that it's stable. In the other limit, if its carbon can also become graphite with no barrier, which may be too easy, the precursor alone first goes on depositing at 50 °C in rev-vdW-DF2.", "rev-vdW-DF2": 323.0, "r²SCAN+rVV10": 323.0, "optB88-vdW": 323.0, "RPBE": 323.0}, {"member": "Ni(PF3)4", "note": "None up to 923 K in RPBE. Perhaps lower in r²SCAN+rVV10. Any metal from the precursor by itself grows at this compound face's rates, though it would soon cover the face, so such growth may be false.", "rev-vdW-DF2": 348.0, "r²SCAN+rVV10": 323.0, "optB88-vdW": 348.0}, {"member": "Ni(dmap)2", "note": "No temperature can be given in RPBE. With shared crowding, 323 K. Any metal from the precursor by itself grows at this compound face's rates, though it would soon cover the face, so such growth may be false. The precursor's carbon has no sink in the model's main runs, so any that stays shuts the face, and limits the growth by assumption. A lack of deposition by the precursor alone, or a window's upper end, is therefore no sign that it's stable. In the other limit, if its carbon can also become graphite with no barrier, which may be too easy, the precursor alone first goes on depositing at 425 °C in rev-vdW-DF2.", "rev-vdW-DF2": 698.0, "r²SCAN+rVV10": 748.0, "optB88-vdW": 723.0}, {"member": "Ni(iPr-amd)2", "note": "No temperature can be given in RPBE. Perhaps lower in optB88-vdW. With shared crowding, 323 K. Any metal from the precursor by itself grows at this compound face's rates, though it would soon cover the face, so such growth may be false. The precursor's carbon has no sink in the model's main runs, so any that stays shuts the face, and limits the growth by assumption. A lack of deposition by the precursor alone, or a window's upper end, is therefore no sign that it's stable.", "rev-vdW-DF2": 473.0, "r²SCAN+rVV10": 548.0, "optB88-vdW": 323.0}, {"member": "Ni(iPr-dad)2", "note": "No temperature can be given in RPBE. With shared crowding, 523 K. Any metal from the precursor by itself grows at this compound face's rates, though it would soon cover the face, so such growth may be false. At 250 to 275 °C in optB88-vdW the deposit rises in step with the precursor's dose, though the precursor alone deposits almost nothing. That run has only the shared steps, and may crowd the precursor's own O, N or Si differently, so either result may be false. The precursor's carbon has no sink in the model's main runs, so any that stays shuts the face, and limits the growth by assumption. A lack of deposition by the precursor alone, or a window's upper end, is therefore no sign that it's stable. In the other limit, if its carbon can also become graphite with no barrier, which may be too easy, the precursor alone first goes on depositing at 225 °C in rev-vdW-DF2.", "rev-vdW-DF2": 498.0, "r²SCAN+rVV10": 548.0, "optB88-vdW": 473.0}, {"member": "Ni(tmeda)Cl2", "note": "With shared crowding, 673 K. Any metal from the precursor by itself grows at this compound face's rates, though it would soon cover the face, so such growth may be false. The precursor's carbon has no sink in the model's main runs, so any that stays shuts the face, and limits the growth by assumption. A lack of deposition by the precursor alone, or a window's upper end, is therefore no sign that it's stable. That rate is an upper bound, and the pressure can be several powers of ten off, so any etching, onset or end of growth there is unsure. Each functional takes free Ni(tmeda)Cl2 at its own lowest spin, with 0 unpaired electrons in rev-vdW-DF2, but 2 in r²SCAN+rVV10 and 2 in RPBE. On the face they all began from rev-vdW-DF2's spin, so one that favours another may bind it too weakly, by up to several tenths of an eV.", "rev-vdW-DF2": 623.0, "r²SCAN+rVV10": 723.0, "optB88-vdW": 673.0, "RPBE": 848.0}, {"member": "NiCl2", "note": "For this halide the functionals may err downhill. rev-vdW-DF2's enthalpy of NiCl2(g) → Ni(s) + Cl2(g) at 25 °C is 0.29 eV, 63% under CCSD(T)'s 0.78 (which uses the metal's measured sublimation), and optB88-vdW's is near it. So their growth, above all by the precursor alone, may be false or begin too cold. Any metal from the precursor by itself grows at this compound face's rates, though it would soon cover the face, so such growth may be false. In rev-vdW-DF2 NiCl2's dose is over 10,000 times its vapour pressure at 50 to 275 °C, so it would probably just condense there. The model doesn't let it, so any growth there may be false.", "rev-vdW-DF2": 448.0, "r²SCAN+rVV10": 923.0, "optB88-vdW": 498.0, "RPBE": 898.0}, {"member": "NiCp(NO)", "note": "No temperature can be given in rev-vdW-DF2, r²SCAN+rVV10, optB88-vdW and RPBE. With shared crowding, 798 K. As the precursor lands, a ligand already lets go of much of its hold on the metal, so its binding includes that, and its first barriers aren't those of the whole molecule. Whether a search finds such a form is partly chance, and can make similar precursors' binding differ by over 2 eV. The precursor's carbon has no sink in the model's main runs, so any that stays shuts the face, and limits the growth by assumption. A lack of deposition by the precursor alone, or a window's upper end, is therefore no sign that it's stable. In the other limit, if its carbon can also become graphite with no barrier, which may be too easy, the precursor alone first goes on depositing at 475 °C in rev-vdW-DF2."}, {"member": "NiCp2", "note": "No temperature can be given in rev-vdW-DF2, r²SCAN+rVV10, optB88-vdW and RPBE. With shared crowding, 798 K. The precursor's carbon has no sink in the model's main runs, so any that stays shuts the face, and limits the growth by assumption. A lack of deposition by the precursor alone, or a window's upper end, is therefore no sign that it's stable. In the other limit, if its carbon can also become graphite with no barrier, which may be too easy, the precursor alone first goes on depositing at 450 °C in rev-vdW-DF2."}], "agreement": {"margin": 25.0, "all methods but RPBE": {"on_each_member's_sign": {"agree": 10, "disagree": 0}, "on_each_pair's_order": {"agree": 29, "disagree": 4, "too_close_to_tell": 12}}, "all methods": {"on_each_member's_sign": {"agree": 10, "disagree": 0}, "on_each_pair's_order": {"agree": 29, "disagree": 4, "too_close_to_tell": 12}}, "r²SCAN+rVV10 against rev-vdW-DF2": {"on_each_member's_sign": {"agree": 9, "disagree": 0}, "on_each_pair's_order": {"agree": 27, "disagree": 3, "too_close_to_tell": 6}, "mean_difference": 83.3, "mean_absolute_difference_as_percent_of_the_mean_size": 19.4, "mean_absolute_difference_in_changes_between_members_as_percent_of_their_mean_size": 89.2}, "optB88-vdW against rev-vdW-DF2": {"on_each_member's_sign": {"agree": 10, "disagree": 0}, "on_each_pair's_order": {"agree": 32, "disagree": 1, "too_close_to_tell": 12}, "mean_difference": -5.0, "mean_absolute_difference_as_percent_of_the_mean_size": 6.5, "mean_absolute_difference_in_changes_between_members_as_percent_of_their_mean_size": 37.4}, "RPBE against rev-vdW-DF2": {"on_each_member's_sign": {"agree": 5, "disagree": 0}, "on_each_pair's_order": {"agree": 8, "disagree": 1, "too_close_to_tell": 1}, "mean_difference": 130.0, "mean_absolute_difference_as_percent_of_the_mean_size": 33.1, "mean_absolute_difference_in_changes_between_members_as_percent_of_their_mean_size": 162.1}}}, {"quantity": "the lowest temperature at which one dose of the precursor by itself leaves a C atom a nm² in broken ligands, in K", "methods_and_checks": ["Our own mean-field simulations of thermal ALD on one face of the film, every 25 °C from 50 to 650 °C, with rate constants from plane-wave DFT: rev-vdW-DF2's structures and vibrations, and each functional's single points. The model has only the film's own surface and buries free carbon only where a quantity says so, so it can miss the decomposition that ends a real window. It assumes that by-products never return, so that an uphill cycle can run, that a dose of Si or B limits itself, and that just one layer of a compound film can react in a cycle, and mixes freely. It also assumes that H and a co-reactant's own species don't crowd the precursor's, though in DFT's layers they do. Many windows rest on that, so a note gives rev-vdW-DF2's value with shared crowding where it differs. Each cycle has its own list of steps, whose choice can change a carbon-bearing precursor's growth hundreds of times, and decide whether there is any. A full layer can jam, since a step's products need their whole size in it, which can give a false lack of growth. Growth counts as the film's where it's near its composition, the precursor doesn't go on depositing with its residues, and no one foreign solid stays favoured, with over one atom a nm² of its foreign elements on the face, through all the doses (in unlimited growth, the precursor's) of the last cycle, or of most of the last ones where they swing. One usually is after some dose, so a real film may be impure. Growth doesn't count as self-limited where a longer dose of the precursor, or of a co-reactant with Al or Zn, was found to raise the deposit steeply, to several layers. All four functionals put every checked deposition from a halide, a carbonyl or RuO4 too far uphill, by about half of its enthalpy's mean size, so a lack of growth, or etching, may be false even where they agree. This model missed our pass mark against published processes (70% of each outcome right, and temperatures within 50 K, better than guessing their median and 75% in order). So did an earlier version, whose cases guided its changes. It ran at its own doses, on flat faces, and is fitted to no case, but wasn't built blind to any. Growth counted, self-limited or not, at any temperature that the paper tried, unless one foreign solid stayed favoured. The figures are rev-vdW-DF2's. Its new cases are too few for a pass. Of 6 processes that grew the metal, it grew it in 3, but all of those are just old cases with one more dose. In 6 that grew an oxide or a nitride, it grew no metal, but nothing else either. For 7 precursors, its temperatures of decomposition were a mean 219 K from the published ones (42% of the absolute temperature; +162 K with its sign), or 120 K (23%; +40 K) if their carbon can become graphite, against 85 K for guessing their median. Many of the published ones are only upper bounds, and one is disputed. On the old cases, which are no test of the changes, it grew the metal in 19 of the 24 that did (RPBE in 4, and rev-vdW-DF2 in 2 if every adsorbate crowds every other), and wrongly in 3 of the 11 that didn't. It was off by 78 K (16%; +58 K) in 18 lowest reported temperatures of growth, against 47 K for guessing, and by 267 K (50%; +255 K) in 8 of decomposition, or 126 K (24%; +37 K) with graphite, against 86 K. Temperatures outside 50 to 650 °C count as those ends, and without graphite 9 of the 15 precursors didn't decompose below 650 °C. Most of the processes that grew the metal burn the ligands of Ru, Rh or Ir, and none confirms the model's growth from a chloride, or of a silicide or an aluminide. The model also missed our pass mark on published processes for Co, Cu, Ni, Pt, W and four nitrides, with no silicide or aluminide among them. They were listed beforehand, but the model was then changed after runs on closely related cycles, and a few weren't calculated. In rev-vdW-DF2 it grew the metal in 13 of 15 that did (7 if every adsorbate crowds every other, and 4 in RPBE), though two of those were only a Cu precursor's own decomposition. The count stayed at 13 until more of nitrogen's steps were added, which made it 14, but that came after these results had been seen, so the gain is no test. It grew the metal in just 2 of 12 more that had been set aside as poorer tests. It grew a conducting nitride in 2 of 10 that did, and only from 450 °C. Of 28 that gave an oxide, another nitride or nothing, it wrongly grew the conductor in 11 (4 with that crowding), and nothing in 14. With O₂ or O₃ as the only co-reactant, all 12 processes of Co, Cu, Ni and W really gave oxides, but it gave the metal in 7. It was off by a mean 122 K (23% of the absolute temperature; +89 K with its sign) in 11 lowest reported temperatures of growth, most of all on the nitrides, against 79 K for guessing their median. In 11 temperatures of decomposition, many only bounds and none on Cu or Ni, it was off by 264 K (51%; +264 K), or 135 K (26%; +84 K) with graphite, against 66 K. Those figures count as 650 °C the 2 that didn't grow below that, and the 7 that didn't decompose (1 with graphite)."], "members": [{"member": "Ni(CH2CHCH2)2", "note": "Perhaps lower in rev-vdW-DF2, r²SCAN+rVV10, optB88-vdW and RPBE. Any metal from the precursor by itself grows at this compound face's rates, though it would soon cover the face, so such growth may be false. That run has only the shared steps, and may crowd the precursor's own O, N or Si differently, so either result may be false. As the precursor lands, a ligand already lets go of much of its hold on the metal, so its binding includes that, and its first barriers aren't those of the whole molecule. Whether a search finds such a form is partly chance, and can make similar precursors' binding differ by over 2 eV. The precursor's carbon has no sink in the model's main runs, so any that stays shuts the face, and limits the growth by assumption. A lack of deposition by the precursor alone, or a window's upper end, is therefore no sign that it's stable. In the other limit, if its carbon can also become graphite with no barrier, which may be too easy, the precursor alone first goes on depositing at 125 °C in rev-vdW-DF2.", "rev-vdW-DF2": 323.0, "r²SCAN+rVV10": 323.0, "optB88-vdW": 323.0, "RPBE": 323.0}, {"member": "Ni(CH2CHCH2)Cp", "note": "Perhaps lower in rev-vdW-DF2, r²SCAN+rVV10, optB88-vdW and RPBE. Any metal from the precursor by itself grows at this compound face's rates, though it would soon cover the face, so such growth may be false. As the precursor lands, a ligand already lets go of much of its hold on the metal, so its binding includes that, and its first barriers aren't those of the whole molecule. Whether a search finds such a form is partly chance, and can make similar precursors' binding differ by over 2 eV. The precursor's carbon has no sink in the model's main runs, so any that stays shuts the face, and limits the growth by assumption. A lack of deposition by the precursor alone, or a window's upper end, is therefore no sign that it's stable. In the other limit, if its carbon can also become graphite with no barrier, which may be too easy, the precursor alone first goes on depositing at 475 °C in rev-vdW-DF2.", "rev-vdW-DF2": 323.0, "r²SCAN+rVV10": 323.0, "optB88-vdW": 323.0, "RPBE": 323.0}, {"member": "Ni(CO)4", "note": "None up to 923 K in rev-vdW-DF2, r²SCAN+rVV10, optB88-vdW and RPBE. Any metal from the precursor by itself grows at this compound face's rates, though it would soon cover the face, so such growth may be false. The precursor's carbon has no sink in the model's main runs, so any that stays shuts the face, and limits the growth by assumption. A lack of deposition by the precursor alone, or a window's upper end, is therefore no sign that it's stable. In the other limit, if its carbon can also become graphite with no barrier, which may be too easy, the precursor alone first goes on depositing at 50 °C in rev-vdW-DF2."}, {"member": "Ni(EtCp)2", "note": "None up to 923 K in RPBE. Perhaps lower in rev-vdW-DF2, r²SCAN+rVV10 and optB88-vdW. Any metal from the precursor by itself grows at this compound face's rates, though it would soon cover the face, so such growth may be false. At 600 to 625 °C in rev-vdW-DF2 the deposit rises in step with the precursor's dose, though the precursor alone deposits almost nothing. That run has only the shared steps, and may crowd the precursor's own O, N or Si differently, so either result may be false. The precursor's carbon has no sink in the model's main runs, so any that stays shuts the face, and limits the growth by assumption. A lack of deposition by the precursor alone, or a window's upper end, is therefore no sign that it's stable. In the other limit, if its carbon can also become graphite with no barrier, which may be too easy, the precursor alone first goes on depositing at 225 °C in rev-vdW-DF2.", "rev-vdW-DF2": 323.0, "r²SCAN+rVV10": 323.0, "optB88-vdW": 323.0}, {"member": "Ni(Me-amd)2", "note": "Perhaps lower in rev-vdW-DF2, r²SCAN+rVV10, optB88-vdW and RPBE. Any metal from the precursor by itself grows at this compound face's rates, though it would soon cover the face, so such growth may be false. As the precursor lands, a ligand already lets go of much of its hold on the metal, so its binding includes that, and its first barriers aren't those of the whole molecule. Whether a search finds such a form is partly chance, and can make similar precursors' binding differ by over 2 eV. The precursor's carbon has no sink in the model's main runs, so any that stays shuts the face, and limits the growth by assumption. A lack of deposition by the precursor alone, or a window's upper end, is therefore no sign that it's stable. In the other limit, if its carbon can also become graphite with no barrier, which may be too easy, the precursor alone first goes on depositing at 50 °C in rev-vdW-DF2.", "rev-vdW-DF2": 323.0, "r²SCAN+rVV10": 323.0, "optB88-vdW": 323.0, "RPBE": 323.0}, {"member": "Ni(dmap)2", "note": "None up to 923 K in RPBE. Perhaps lower in rev-vdW-DF2, r²SCAN+rVV10 and optB88-vdW. With shared crowding, 373 K. Any metal from the precursor by itself grows at this compound face's rates, though it would soon cover the face, so such growth may be false. The precursor's carbon has no sink in the model's main runs, so any that stays shuts the face, and limits the growth by assumption. A lack of deposition by the precursor alone, or a window's upper end, is therefore no sign that it's stable. In the other limit, if its carbon can also become graphite with no barrier, which may be too easy, the precursor alone first goes on depositing at 425 °C in rev-vdW-DF2.", "rev-vdW-DF2": 323.0, "r²SCAN+rVV10": 323.0, "optB88-vdW": 323.0}, {"member": "Ni(iPr-amd)2", "note": "None up to 923 K in RPBE. Perhaps lower in rev-vdW-DF2, r²SCAN+rVV10 and optB88-vdW. Any metal from the precursor by itself grows at this compound face's rates, though it would soon cover the face, so such growth may be false. The precursor's carbon has no sink in the model's main runs, so any that stays shuts the face, and limits the growth by assumption. A lack of deposition by the precursor alone, or a window's upper end, is therefore no sign that it's stable.", "rev-vdW-DF2": 323.0, "r²SCAN+rVV10": 323.0, "optB88-vdW": 323.0}, {"member": "Ni(iPr-dad)2", "note": "None up to 923 K in RPBE. Perhaps lower in rev-vdW-DF2. Any metal from the precursor by itself grows at this compound face's rates, though it would soon cover the face, so such growth may be false. At 250 to 275 °C in optB88-vdW the deposit rises in step with the precursor's dose, though the precursor alone deposits almost nothing. That run has only the shared steps, and may crowd the precursor's own O, N or Si differently, so either result may be false. The precursor's carbon has no sink in the model's main runs, so any that stays shuts the face, and limits the growth by assumption. A lack of deposition by the precursor alone, or a window's upper end, is therefore no sign that it's stable. In the other limit, if its carbon can also become graphite with no barrier, which may be too easy, the precursor alone first goes on depositing at 225 °C in rev-vdW-DF2.", "rev-vdW-DF2": 323.0, "r²SCAN+rVV10": 348.0, "optB88-vdW": 348.0}, {"member": "Ni(tmeda)Cl2", "note": "None up to 923 K in RPBE. With shared crowding, 698 K. Any metal from the precursor by itself grows at this compound face's rates, though it would soon cover the face, so such growth may be false. The precursor's carbon has no sink in the model's main runs, so any that stays shuts the face, and limits the growth by assumption. A lack of deposition by the precursor alone, or a window's upper end, is therefore no sign that it's stable. That rate is an upper bound, and the pressure can be several powers of ten off, so any etching, onset or end of growth there is unsure. Each functional takes free Ni(tmeda)Cl2 at its own lowest spin, with 0 unpaired electrons in rev-vdW-DF2, but 2 in r²SCAN+rVV10 and 2 in RPBE. On the face they all began from rev-vdW-DF2's spin, so one that favours another may bind it too weakly, by up to several tenths of an eV.", "rev-vdW-DF2": 598.0, "r²SCAN+rVV10": 598.0, "optB88-vdW": 648.0}, {"member": "NiCp(NO)", "note": "With shared crowding, 473 K. As the precursor lands, a ligand already lets go of much of its hold on the metal, so its binding includes that, and its first barriers aren't those of the whole molecule. Whether a search finds such a form is partly chance, and can make similar precursors' binding differ by over 2 eV. The precursor's carbon has no sink in the model's main runs, so any that stays shuts the face, and limits the growth by assumption. A lack of deposition by the precursor alone, or a window's upper end, is therefore no sign that it's stable. In the other limit, if its carbon can also become graphite with no barrier, which may be too easy, the precursor alone first goes on depositing at 475 °C in rev-vdW-DF2.", "rev-vdW-DF2": 398.0, "r²SCAN+rVV10": 423.0, "optB88-vdW": 373.0, "RPBE": 373.0}, {"member": "NiCp2", "note": "None up to 923 K in RPBE. Perhaps lower in rev-vdW-DF2, r²SCAN+rVV10 and optB88-vdW. With shared crowding, 373 K. The precursor's carbon has no sink in the model's main runs, so any that stays shuts the face, and limits the growth by assumption. A lack of deposition by the precursor alone, or a window's upper end, is therefore no sign that it's stable. In the other limit, if its carbon can also become graphite with no barrier, which may be too easy, the precursor alone first goes on depositing at 450 °C in rev-vdW-DF2.", "rev-vdW-DF2": 323.0, "r²SCAN+rVV10": 323.0, "optB88-vdW": 323.0}], "agreement": {"margin": 25.0, "all methods but RPBE": {"on_each_member's_sign": {"agree": 10, "disagree": 0}, "on_each_pair's_order": {"agree": 16, "disagree": 0, "too_close_to_tell": 29}}, "all methods": {"on_each_member's_sign": {"agree": 10, "disagree": 0}, "on_each_pair's_order": {"agree": 16, "disagree": 0, "too_close_to_tell": 29}}, "r²SCAN+rVV10 against rev-vdW-DF2": {"on_each_member's_sign": {"agree": 10, "disagree": 0}, "on_each_pair's_order": {"agree": 17, "disagree": 0, "too_close_to_tell": 28}, "mean_difference": 5.0, "mean_absolute_difference_as_percent_of_the_mean_size": 1.4, "mean_absolute_difference_in_changes_between_members_as_percent_of_their_mean_size": 13.3}, "optB88-vdW against rev-vdW-DF2": {"on_each_member's_sign": {"agree": 10, "disagree": 0}, "on_each_pair's_order": {"agree": 16, "disagree": 0, "too_close_to_tell": 29}, "mean_difference": 5.0, "mean_absolute_difference_as_percent_of_the_mean_size": 2.8, "mean_absolute_difference_in_changes_between_members_as_percent_of_their_mean_size": 28.3}, "RPBE against rev-vdW-DF2": {"on_each_member's_sign": {"agree": 4, "disagree": 0}, "on_each_pair's_order": {"agree": 3, "disagree": 0, "too_close_to_tell": 3}, "mean_difference": -6.25, "mean_absolute_difference_as_percent_of_the_mean_size": 1.8, "mean_absolute_difference_in_changes_between_members_as_percent_of_their_mean_size": 33.3}}}, {"quantity": "the lowest temperature at which the precursor by itself goes on depositing if its carbon can also become graphite with no barrier, in K", "methods_and_checks": ["Our own mean-field simulations of thermal ALD on one face of the film, every 25 °C from 50 to 650 °C, with rate constants from plane-wave DFT: rev-vdW-DF2's structures and vibrations, and each functional's single points. The model has only the film's own surface and buries free carbon only where a quantity says so, so it can miss the decomposition that ends a real window. It assumes that by-products never return, so that an uphill cycle can run, that a dose of Si or B limits itself, and that just one layer of a compound film can react in a cycle, and mixes freely. It also assumes that H and a co-reactant's own species don't crowd the precursor's, though in DFT's layers they do. Many windows rest on that, so a note gives rev-vdW-DF2's value with shared crowding where it differs. Each cycle has its own list of steps, whose choice can change a carbon-bearing precursor's growth hundreds of times, and decide whether there is any. A full layer can jam, since a step's products need their whole size in it, which can give a false lack of growth. Growth counts as the film's where it's near its composition, the precursor doesn't go on depositing with its residues, and no one foreign solid stays favoured, with over one atom a nm² of its foreign elements on the face, through all the doses (in unlimited growth, the precursor's) of the last cycle, or of most of the last ones where they swing. One usually is after some dose, so a real film may be impure. Growth doesn't count as self-limited where a longer dose of the precursor, or of a co-reactant with Al or Zn, was found to raise the deposit steeply, to several layers. All four functionals put every checked deposition from a halide, a carbonyl or RuO4 too far uphill, by about half of its enthalpy's mean size, so a lack of growth, or etching, may be false even where they agree. This model missed our pass mark against published processes (70% of each outcome right, and temperatures within 50 K, better than guessing their median and 75% in order). So did an earlier version, whose cases guided its changes. It ran at its own doses, on flat faces, and is fitted to no case, but wasn't built blind to any. Growth counted, self-limited or not, at any temperature that the paper tried, unless one foreign solid stayed favoured. The figures are rev-vdW-DF2's. Its new cases are too few for a pass. Of 6 processes that grew the metal, it grew it in 3, but all of those are just old cases with one more dose. In 6 that grew an oxide or a nitride, it grew no metal, but nothing else either. For 7 precursors, its temperatures of decomposition were a mean 219 K from the published ones (42% of the absolute temperature; +162 K with its sign), or 120 K (23%; +40 K) if their carbon can become graphite, against 85 K for guessing their median. Many of the published ones are only upper bounds, and one is disputed. On the old cases, which are no test of the changes, it grew the metal in 19 of the 24 that did (RPBE in 4, and rev-vdW-DF2 in 2 if every adsorbate crowds every other), and wrongly in 3 of the 11 that didn't. It was off by 78 K (16%; +58 K) in 18 lowest reported temperatures of growth, against 47 K for guessing, and by 267 K (50%; +255 K) in 8 of decomposition, or 126 K (24%; +37 K) with graphite, against 86 K. Temperatures outside 50 to 650 °C count as those ends, and without graphite 9 of the 15 precursors didn't decompose below 650 °C. Most of the processes that grew the metal burn the ligands of Ru, Rh or Ir, and none confirms the model's growth from a chloride, or of a silicide or an aluminide. The model also missed our pass mark on published processes for Co, Cu, Ni, Pt, W and four nitrides, with no silicide or aluminide among them. They were listed beforehand, but the model was then changed after runs on closely related cycles, and a few weren't calculated. In rev-vdW-DF2 it grew the metal in 13 of 15 that did (7 if every adsorbate crowds every other, and 4 in RPBE), though two of those were only a Cu precursor's own decomposition. The count stayed at 13 until more of nitrogen's steps were added, which made it 14, but that came after these results had been seen, so the gain is no test. It grew the metal in just 2 of 12 more that had been set aside as poorer tests. It grew a conducting nitride in 2 of 10 that did, and only from 450 °C. Of 28 that gave an oxide, another nitride or nothing, it wrongly grew the conductor in 11 (4 with that crowding), and nothing in 14. With O₂ or O₃ as the only co-reactant, all 12 processes of Co, Cu, Ni and W really gave oxides, but it gave the metal in 7. It was off by a mean 122 K (23% of the absolute temperature; +89 K with its sign) in 11 lowest reported temperatures of growth, most of all on the nitrides, against 79 K for guessing their median. In 11 temperatures of decomposition, many only bounds and none on Cu or Ni, it was off by 264 K (51%; +264 K), or 135 K (26%; +84 K) with graphite, against 66 K. Those figures count as 650 °C the 2 that didn't grow below that, and the 7 that didn't decompose (1 with graphite)."], "members": [{"member": "Ni(CH2CHCH2)2", "note": "With shared crowding, 323 K. Any metal from the precursor by itself grows at this compound face's rates, though it would soon cover the face, so such growth may be false. That run has only the shared steps, and may crowd the precursor's own O, N or Si differently, so either result may be false. As the precursor lands, a ligand already lets go of much of its hold on the metal, so its binding includes that, and its first barriers aren't those of the whole molecule. Whether a search finds such a form is partly chance, and can make similar precursors' binding differ by over 2 eV. The precursor's carbon has no sink in the model's main runs, so any that stays shuts the face, and limits the growth by assumption. A lack of deposition by the precursor alone, or a window's upper end, is therefore no sign that it's stable. In the other limit, if its carbon can also become graphite with no barrier, which may be too easy, the precursor alone first goes on depositing at 125 °C in rev-vdW-DF2.", "rev-vdW-DF2": 398.0, "r²SCAN+rVV10": 423.0, "optB88-vdW": 398.0, "RPBE": 373.0}, {"member": "Ni(CH2CHCH2)Cp", "note": "With shared crowding, 673 K. Any metal from the precursor by itself grows at this compound face's rates, though it would soon cover the face, so such growth may be false. As the precursor lands, a ligand already lets go of much of its hold on the metal, so its binding includes that, and its first barriers aren't those of the whole molecule. Whether a search finds such a form is partly chance, and can make similar precursors' binding differ by over 2 eV. The precursor's carbon has no sink in the model's main runs, so any that stays shuts the face, and limits the growth by assumption. A lack of deposition by the precursor alone, or a window's upper end, is therefore no sign that it's stable. In the other limit, if its carbon can also become graphite with no barrier, which may be too easy, the precursor alone first goes on depositing at 475 °C in rev-vdW-DF2.", "rev-vdW-DF2": 748.0, "r²SCAN+rVV10": 773.0, "optB88-vdW": 748.0, "RPBE": 748.0}, {"member": "Ni(CO)4", "note": "Perhaps lower in rev-vdW-DF2, r²SCAN+rVV10, optB88-vdW and RPBE. Any metal from the precursor by itself grows at this compound face's rates, though it would soon cover the face, so such growth may be false. The precursor's carbon has no sink in the model's main runs, so any that stays shuts the face, and limits the growth by assumption. A lack of deposition by the precursor alone, or a window's upper end, is therefore no sign that it's stable. In the other limit, if its carbon can also become graphite with no barrier, which may be too easy, the precursor alone first goes on depositing at 50 °C in rev-vdW-DF2.", "rev-vdW-DF2": 323.0, "r²SCAN+rVV10": 323.0, "optB88-vdW": 323.0, "RPBE": 323.0}, {"member": "Ni(EtCp)2", "note": "No temperature can be given in RPBE. Any metal from the precursor by itself grows at this compound face's rates, though it would soon cover the face, so such growth may be false. At 600 to 625 °C in rev-vdW-DF2 the deposit rises in step with the precursor's dose, though the precursor alone deposits almost nothing. That run has only the shared steps, and may crowd the precursor's own O, N or Si differently, so either result may be false. The precursor's carbon has no sink in the model's main runs, so any that stays shuts the face, and limits the growth by assumption. A lack of deposition by the precursor alone, or a window's upper end, is therefore no sign that it's stable. In the other limit, if its carbon can also become graphite with no barrier, which may be too easy, the precursor alone first goes on depositing at 225 °C in rev-vdW-DF2.", "rev-vdW-DF2": 498.0, "r²SCAN+rVV10": 748.0, "optB88-vdW": 498.0}, {"member": "Ni(Me-amd)2", "note": "Perhaps lower in rev-vdW-DF2, r²SCAN+rVV10, optB88-vdW and RPBE. Any metal from the precursor by itself grows at this compound face's rates, though it would soon cover the face, so such growth may be false. As the precursor lands, a ligand already lets go of much of its hold on the metal, so its binding includes that, and its first barriers aren't those of the whole molecule. Whether a search finds such a form is partly chance, and can make similar precursors' binding differ by over 2 eV. The precursor's carbon has no sink in the model's main runs, so any that stays shuts the face, and limits the growth by assumption. A lack of deposition by the precursor alone, or a window's upper end, is therefore no sign that it's stable. In the other limit, if its carbon can also become graphite with no barrier, which may be too easy, the precursor alone first goes on depositing at 50 °C in rev-vdW-DF2.", "rev-vdW-DF2": 323.0, "r²SCAN+rVV10": 323.0, "optB88-vdW": 323.0, "RPBE": 323.0}, {"member": "Ni(dmap)2", "note": "With shared crowding, 323 K. Any metal from the precursor by itself grows at this compound face's rates, though it would soon cover the face, so such growth may be false. The precursor's carbon has no sink in the model's main runs, so any that stays shuts the face, and limits the growth by assumption. A lack of deposition by the precursor alone, or a window's upper end, is therefore no sign that it's stable. In the other limit, if its carbon can also become graphite with no barrier, which may be too easy, the precursor alone first goes on depositing at 425 °C in rev-vdW-DF2.", "rev-vdW-DF2": 698.0, "r²SCAN+rVV10": 748.0, "optB88-vdW": 698.0, "RPBE": 923.0}, {"member": "Ni(iPr-amd)2", "note": "No temperature can be given in RPBE. Perhaps lower in optB88-vdW. With shared crowding, 323 K. Any metal from the precursor by itself grows at this compound face's rates, though it would soon cover the face, so such growth may be false. The precursor's carbon has no sink in the model's main runs, so any that stays shuts the face, and limits the growth by assumption. A lack of deposition by the precursor alone, or a window's upper end, is therefore no sign that it's stable.", "rev-vdW-DF2": 473.0, "r²SCAN+rVV10": 548.0, "optB88-vdW": 323.0}, {"member": "Ni(iPr-dad)2", "note": "No temperature can be given in RPBE. Any metal from the precursor by itself grows at this compound face's rates, though it would soon cover the face, so such growth may be false. At 250 to 275 °C in optB88-vdW the deposit rises in step with the precursor's dose, though the precursor alone deposits almost nothing. That run has only the shared steps, and may crowd the precursor's own O, N or Si differently, so either result may be false. The precursor's carbon has no sink in the model's main runs, so any that stays shuts the face, and limits the growth by assumption. A lack of deposition by the precursor alone, or a window's upper end, is therefore no sign that it's stable. In the other limit, if its carbon can also become graphite with no barrier, which may be too easy, the precursor alone first goes on depositing at 225 °C in rev-vdW-DF2.", "rev-vdW-DF2": 498.0, "r²SCAN+rVV10": 523.0, "optB88-vdW": 473.0}, {"member": "Ni(tmeda)Cl2", "note": "With shared crowding, 673 K. Any metal from the precursor by itself grows at this compound face's rates, though it would soon cover the face, so such growth may be false. The precursor's carbon has no sink in the model's main runs, so any that stays shuts the face, and limits the growth by assumption. A lack of deposition by the precursor alone, or a window's upper end, is therefore no sign that it's stable. That rate is an upper bound, and the pressure can be several powers of ten off, so any etching, onset or end of growth there is unsure. Each functional takes free Ni(tmeda)Cl2 at its own lowest spin, with 0 unpaired electrons in rev-vdW-DF2, but 2 in r²SCAN+rVV10 and 2 in RPBE. On the face they all began from rev-vdW-DF2's spin, so one that favours another may bind it too weakly, by up to several tenths of an eV.", "rev-vdW-DF2": 623.0, "r²SCAN+rVV10": 723.0, "optB88-vdW": 673.0, "RPBE": 848.0}, {"member": "NiCp(NO)", "note": "With shared crowding, 723 K. As the precursor lands, a ligand already lets go of much of its hold on the metal, so its binding includes that, and its first barriers aren't those of the whole molecule. Whether a search finds such a form is partly chance, and can make similar precursors' binding differ by over 2 eV. The precursor's carbon has no sink in the model's main runs, so any that stays shuts the face, and limits the growth by assumption. A lack of deposition by the precursor alone, or a window's upper end, is therefore no sign that it's stable. In the other limit, if its carbon can also become graphite with no barrier, which may be too easy, the precursor alone first goes on depositing at 475 °C in rev-vdW-DF2.", "rev-vdW-DF2": 748.0, "r²SCAN+rVV10": 748.0, "optB88-vdW": 748.0, "RPBE": 698.0}, {"member": "NiCp2", "note": "No temperature can be given in RPBE. With shared crowding, 748 K. The precursor's carbon has no sink in the model's main runs, so any that stays shuts the face, and limits the growth by assumption. A lack of deposition by the precursor alone, or a window's upper end, is therefore no sign that it's stable. In the other limit, if its carbon can also become graphite with no barrier, which may be too easy, the precursor alone first goes on depositing at 450 °C in rev-vdW-DF2.", "rev-vdW-DF2": 723.0, "r²SCAN+rVV10": 748.0, "optB88-vdW": 723.0}], "agreement": {"margin": 25.0, "all methods but RPBE": {"on_each_member's_sign": {"agree": 11, "disagree": 0}, "on_each_pair's_order": {"agree": 34, "disagree": 1, "too_close_to_tell": 20}}, "all methods": {"on_each_member's_sign": {"agree": 11, "disagree": 0}, "on_each_pair's_order": {"agree": 33, "disagree": 5, "too_close_to_tell": 17}}, "r²SCAN+rVV10 against rev-vdW-DF2": {"on_each_member's_sign": {"agree": 11, "disagree": 0}, "on_each_pair's_order": {"agree": 37, "disagree": 0, "too_close_to_tell": 18}, "mean_difference": 52.3, "mean_absolute_difference_as_percent_of_the_mean_size": 9.5, "mean_absolute_difference_in_changes_between_members_as_percent_of_their_mean_size": 35.8}, "optB88-vdW against rev-vdW-DF2": {"on_each_member's_sign": {"agree": 11, "disagree": 0}, "on_each_pair's_order": {"agree": 43, "disagree": 1, "too_close_to_tell": 11}, "mean_difference": -11.4, "mean_absolute_difference_as_percent_of_the_mean_size": 3.7, "mean_absolute_difference_in_changes_between_members_as_percent_of_their_mean_size": 20.5}, "RPBE against rev-vdW-DF2": {"on_each_member's_sign": {"agree": 7, "disagree": 0}, "on_each_pair's_order": {"agree": 15, "disagree": 4, "too_close_to_tell": 2}, "mean_difference": 53.6, "mean_absolute_difference_as_percent_of_the_mean_size": 13.6, "mean_absolute_difference_in_changes_between_members_as_percent_of_their_mean_size": 54.6}}}, {"quantity": "the width of the film's window of self-limited growth up to 400 °C, in K (25 for each temperature in it)", "methods_and_checks": ["Our own mean-field simulations of thermal ALD on one face of the film, every 25 °C from 50 to 650 °C, with rate constants from plane-wave DFT: rev-vdW-DF2's structures and vibrations, and each functional's single points. The model has only the film's own surface and buries free carbon only where a quantity says so, so it can miss the decomposition that ends a real window. It assumes that by-products never return, so that an uphill cycle can run, that a dose of Si or B limits itself, and that just one layer of a compound film can react in a cycle, and mixes freely. It also assumes that H and a co-reactant's own species don't crowd the precursor's, though in DFT's layers they do. Many windows rest on that, so a note gives rev-vdW-DF2's value with shared crowding where it differs. Each cycle has its own list of steps, whose choice can change a carbon-bearing precursor's growth hundreds of times, and decide whether there is any. A full layer can jam, since a step's products need their whole size in it, which can give a false lack of growth. Growth counts as the film's where it's near its composition, the precursor doesn't go on depositing with its residues, and no one foreign solid stays favoured, with over one atom a nm² of its foreign elements on the face, through all the doses (in unlimited growth, the precursor's) of the last cycle, or of most of the last ones where they swing. One usually is after some dose, so a real film may be impure. Growth doesn't count as self-limited where a longer dose of the precursor, or of a co-reactant with Al or Zn, was found to raise the deposit steeply, to several layers. All four functionals put every checked deposition from a halide, a carbonyl or RuO4 too far uphill, by about half of its enthalpy's mean size, so a lack of growth, or etching, may be false even where they agree. This model missed our pass mark against published processes (70% of each outcome right, and temperatures within 50 K, better than guessing their median and 75% in order). So did an earlier version, whose cases guided its changes. It ran at its own doses, on flat faces, and is fitted to no case, but wasn't built blind to any. Growth counted, self-limited or not, at any temperature that the paper tried, unless one foreign solid stayed favoured. The figures are rev-vdW-DF2's. Its new cases are too few for a pass. Of 6 processes that grew the metal, it grew it in 3, but all of those are just old cases with one more dose. In 6 that grew an oxide or a nitride, it grew no metal, but nothing else either. For 7 precursors, its temperatures of decomposition were a mean 219 K from the published ones (42% of the absolute temperature; +162 K with its sign), or 120 K (23%; +40 K) if their carbon can become graphite, against 85 K for guessing their median. Many of the published ones are only upper bounds, and one is disputed. On the old cases, which are no test of the changes, it grew the metal in 19 of the 24 that did (RPBE in 4, and rev-vdW-DF2 in 2 if every adsorbate crowds every other), and wrongly in 3 of the 11 that didn't. It was off by 78 K (16%; +58 K) in 18 lowest reported temperatures of growth, against 47 K for guessing, and by 267 K (50%; +255 K) in 8 of decomposition, or 126 K (24%; +37 K) with graphite, against 86 K. Temperatures outside 50 to 650 °C count as those ends, and without graphite 9 of the 15 precursors didn't decompose below 650 °C. Most of the processes that grew the metal burn the ligands of Ru, Rh or Ir, and none confirms the model's growth from a chloride, or of a silicide or an aluminide. The model also missed our pass mark on published processes for Co, Cu, Ni, Pt, W and four nitrides, with no silicide or aluminide among them. They were listed beforehand, but the model was then changed after runs on closely related cycles, and a few weren't calculated. In rev-vdW-DF2 it grew the metal in 13 of 15 that did (7 if every adsorbate crowds every other, and 4 in RPBE), though two of those were only a Cu precursor's own decomposition. The count stayed at 13 until more of nitrogen's steps were added, which made it 14, but that came after these results had been seen, so the gain is no test. It grew the metal in just 2 of 12 more that had been set aside as poorer tests. It grew a conducting nitride in 2 of 10 that did, and only from 450 °C. Of 28 that gave an oxide, another nitride or nothing, it wrongly grew the conductor in 11 (4 with that crowding), and nothing in 14. With O₂ or O₃ as the only co-reactant, all 12 processes of Co, Cu, Ni and W really gave oxides, but it gave the metal in 7. It was off by a mean 122 K (23% of the absolute temperature; +89 K with its sign) in 11 lowest reported temperatures of growth, most of all on the nitrides, against 79 K for guessing their median. In 11 temperatures of decomposition, many only bounds and none on Cu or Ni, it was off by 264 K (51%; +264 K), or 135 K (26%; +84 K) with graphite, against 66 K. Those figures count as 650 °C the 2 that didn't grow below that, and the 7 that didn't decompose (1 with graphite)."], "members": [{"member": "Ni(CH2CHCH2)2", "note": "With shared crowding, 0 K. The precursor's own deposition leaves 0 K of rev-vdW-DF2's window if its carbon can also become graphite with no barrier. At 175 °C rev-vdW-DF2 favours solid C after Ni(CH2CHCH2)2, by 1.37 eV an atom; and C after Si2Cl6, by 1.07 eV an atom. The model keeps such atoms on top, for another dose to remove, so a real film may be less pure, or that solid. Any metal from the precursor by itself grows at this compound face's rates, though it would soon cover the face, so such growth may be false. That run has only the shared steps, and may crowd the precursor's own O, N or Si differently, so either result may be false. As the precursor lands, a ligand already lets go of much of its hold on the metal, so its binding includes that, and its first barriers aren't those of the whole molecule. Whether a search finds such a form is partly chance, and can make similar precursors' binding differ by over 2 eV. The precursor's carbon has no sink in the model's main runs, so any that stays shuts the face, and limits the growth by assumption. A lack of deposition by the precursor alone, or a window's upper end, is therefore no sign that it's stable. In the other limit, if its carbon can also become graphite with no barrier, which may be too easy, the precursor alone first goes on depositing at 125 °C in rev-vdW-DF2. In rev-vdW-DF2 at 175 °C more of the metal goes into Ni31Si12 than into Ni2Si. It counts as the film because the whole deposit is within 9 at.% of its composition. Growth counts as self-limited at 150 to 175 °C in optB88-vdW, though it's unlimited at a lower temperature. Only thresholds tell the two apart, so it may still rise in step with the dose.", "rev-vdW-DF2": 25.0, "r²SCAN+rVV10": 0.0, "optB88-vdW": 25.0, "RPBE": 0.0}, {"member": "Ni(CH2CHCH2)Cp", "note": "With shared crowding, 0 K. At 275 °C rev-vdW-DF2 favours solid C after Ni(CH2CHCH2)Cp, by 1.60 eV an atom; and C after Si2Cl6, by 1.66 eV an atom. The model keeps such atoms on top, for another dose to remove, so a real film may be less pure, or that solid. Any metal from the precursor by itself grows at this compound face's rates, though it would soon cover the face, so such growth may be false. As the precursor lands, a ligand already lets go of much of its hold on the metal, so its binding includes that, and its first barriers aren't those of the whole molecule. Whether a search finds such a form is partly chance, and can make similar precursors' binding differ by over 2 eV. The precursor's carbon has no sink in the model's main runs, so any that stays shuts the face, and limits the growth by assumption. A lack of deposition by the precursor alone, or a window's upper end, is therefore no sign that it's stable. In the other limit, if its carbon can also become graphite with no barrier, which may be too easy, the precursor alone first goes on depositing at 475 °C in rev-vdW-DF2. In rev-vdW-DF2 at 150 to 400 °C a dose converts or removes nearly all of the main solid in the one layer within reach, so with a deeper reach it might go on.", "optB88-vdW": 275.0, "RPBE": 0.0}, {"member": "Ni(CO)4", "note": "Any metal from the precursor by itself grows at this compound face's rates, though it would soon cover the face, so such growth may be false. The precursor's carbon has no sink in the model's main runs, so any that stays shuts the face, and limits the growth by assumption. A lack of deposition by the precursor alone, or a window's upper end, is therefore no sign that it's stable. In the other limit, if its carbon can also become graphite with no barrier, which may be too easy, the precursor alone first goes on depositing at 50 °C in rev-vdW-DF2.", "rev-vdW-DF2": 0.0, "r²SCAN+rVV10": 0.0, "optB88-vdW": 0.0, "RPBE": 0.0}, {"member": "Ni(EtCp)2", "note": "With shared crowding, 0 K. At 125 °C rev-vdW-DF2 favours solid C after Ni(EtCp)2, by 1.13 eV an atom; and C after Si2Cl6, by 1.39 eV an atom. The model keeps such atoms on top, for another dose to remove, so a real film may be less pure, or that solid. Any metal from the precursor by itself grows at this compound face's rates, though it would soon cover the face, so such growth may be false. At 600 to 625 °C in rev-vdW-DF2 the deposit rises in step with the precursor's dose, though the precursor alone deposits almost nothing. That run has only the shared steps, and may crowd the precursor's own O, N or Si differently, so either result may be false. The precursor's carbon has no sink in the model's main runs, so any that stays shuts the face, and limits the growth by assumption. A lack of deposition by the precursor alone, or a window's upper end, is therefore no sign that it's stable. In the other limit, if its carbon can also become graphite with no barrier, which may be too easy, the precursor alone first goes on depositing at 225 °C in rev-vdW-DF2.", "r²SCAN+rVV10": 50.0, "optB88-vdW": 25.0, "RPBE": 0.0}, {"member": "Ni(Me-amd)2", "note": "Any metal from the precursor by itself grows at this compound face's rates, though it would soon cover the face, so such growth may be false. As the precursor lands, a ligand already lets go of much of its hold on the metal, so its binding includes that, and its first barriers aren't those of the whole molecule. Whether a search finds such a form is partly chance, and can make similar precursors' binding differ by over 2 eV. The precursor's carbon has no sink in the model's main runs, so any that stays shuts the face, and limits the growth by assumption. A lack of deposition by the precursor alone, or a window's upper end, is therefore no sign that it's stable. In the other limit, if its carbon can also become graphite with no barrier, which may be too easy, the precursor alone first goes on depositing at 50 °C in rev-vdW-DF2.", "rev-vdW-DF2": 0.0, "r²SCAN+rVV10": 0.0, "optB88-vdW": 0.0, "RPBE": 0.0}, {"member": "Ni(PF3)4", "note": "Any metal from the precursor by itself grows at this compound face's rates, though it would soon cover the face, so such growth may be false. Growth counts as self-limited at 125 °C in optB88-vdW, though it's unlimited at a lower temperature. Only thresholds tell the two apart, so it may still rise in step with the dose.", "rev-vdW-DF2": 0.0, "r²SCAN+rVV10": 0.0, "optB88-vdW": 0.0, "RPBE": 0.0}, {"member": "Ni(dmap)2", "note": "With shared crowding, 0 K. At 375 °C, in most or all of the last cycles, rev-vdW-DF2 favours solid SiO2 after Ni(dmap)2, by 0.87 eV an atom; and SiO2 after Si2Cl6, by 1.23 eV an atom. The model keeps such atoms on top, for another dose to remove, so a real film may be less pure, or that solid. Any metal from the precursor by itself grows at this compound face's rates, though it would soon cover the face, so such growth may be false. The precursor's carbon has no sink in the model's main runs, so any that stays shuts the face, and limits the growth by assumption. A lack of deposition by the precursor alone, or a window's upper end, is therefore no sign that it's stable. In the other limit, if its carbon can also become graphite with no barrier, which may be too easy, the precursor alone first goes on depositing at 425 °C in rev-vdW-DF2. At 375 °C in r²SCAN+rVV10 the cycles don't settle, but swing, and their mean is given. Such swings need the model's uniform layer, and may not be real. In rev-vdW-DF2 at 375 °C a dose converts or removes nearly all of the main solid in the one layer within reach, so with a deeper reach it might go on.", "optB88-vdW": 50.0, "RPBE": 0.0}, {"member": "Ni(iPr-amd)2", "note": "Any metal from the precursor by itself grows at this compound face's rates, though it would soon cover the face, so such growth may be false. The precursor's carbon has no sink in the model's main runs, so any that stays shuts the face, and limits the growth by assumption. A lack of deposition by the precursor alone, or a window's upper end, is therefore no sign that it's stable.", "rev-vdW-DF2": 0.0, "r²SCAN+rVV10": 0.0, "optB88-vdW": 0.0, "RPBE": 0.0}, {"member": "Ni(iPr-dad)2", "note": "With shared crowding, 25 K. The precursor's own deposition leaves 0 K of rev-vdW-DF2's window if its carbon can also become graphite with no barrier. The model keeps such atoms on top, for another dose to remove, so a real film may be less pure, or that solid. Any metal from the precursor by itself grows at this compound face's rates, though it would soon cover the face, so such growth may be false. At 250 to 275 °C in optB88-vdW the deposit rises in step with the precursor's dose, though the precursor alone deposits almost nothing. That run has only the shared steps, and may crowd the precursor's own O, N or Si differently, so either result may be false. The precursor's carbon has no sink in the model's main runs, so any that stays shuts the face, and limits the growth by assumption. A lack of deposition by the precursor alone, or a window's upper end, is therefore no sign that it's stable. In the other limit, if its carbon can also become graphite with no barrier, which may be too easy, the precursor alone first goes on depositing at 225 °C in rev-vdW-DF2. Only thresholds tell the two apart, so it may still rise in step with the dose.", "rev-vdW-DF2": 150.0, "optB88-vdW": 25.0, "RPBE": 0.0}, {"member": "Ni(tmeda)Cl2", "note": "With shared crowding, 0 K. Any metal from the precursor by itself grows at this compound face's rates, though it would soon cover the face, so such growth may be false. The precursor's carbon has no sink in the model's main runs, so any that stays shuts the face, and limits the growth by assumption. A lack of deposition by the precursor alone, or a window's upper end, is therefore no sign that it's stable. That rate is an upper bound, and the pressure can be several powers of ten off, so any etching, onset or end of growth there is unsure. Each functional takes free Ni(tmeda)Cl2 at its own lowest spin, with 0 unpaired electrons in rev-vdW-DF2, but 2 in r²SCAN+rVV10 and 2 in RPBE. On the face they all began from rev-vdW-DF2's spin, so one that favours another may bind it too weakly, by up to several tenths of an eV.", "RPBE": 0.0}, {"member": "NiCl2", "note": "With shared crowding, 0 K. The model keeps such atoms on top, for another dose to remove, so a real film may be less pure, or that solid. For this halide the functionals may err downhill. rev-vdW-DF2's enthalpy of NiCl2(g) → Ni(s) + Cl2(g) at 25 °C is 0.29 eV, 63% under CCSD(T)'s 0.78 (which uses the metal's measured sublimation), and optB88-vdW's is near it. So their growth, above all by the precursor alone, may be false or begin too cold. Any metal from the precursor by itself grows at this compound face's rates, though it would soon cover the face, so such growth may be false. In rev-vdW-DF2 NiCl2's dose is over 10,000 times its vapour pressure at 50 to 275 °C, so it would probably just condense there. The model doesn't let it, so any growth there may be false. In rev-vdW-DF2 at 125 to 400 °C a dose converts or removes nearly all of the main solid in the one layer within reach, so with a deeper reach it might go on.", "RPBE": 0.0}, {"member": "NiCp(NO)", "note": "With shared crowding, 0 K. At 275 °C rev-vdW-DF2 favours solid C after NiCp(NO), by 0.43 eV an atom; and C after Si2Cl6, by 0.52 eV an atom. The model keeps such atoms on top, for another dose to remove, so a real film may be less pure, or that solid. As the precursor lands, a ligand already lets go of much of its hold on the metal, so its binding includes that, and its first barriers aren't those of the whole molecule. Whether a search finds such a form is partly chance, and can make similar precursors' binding differ by over 2 eV. The precursor's carbon has no sink in the model's main runs, so any that stays shuts the face, and limits the growth by assumption. A lack of deposition by the precursor alone, or a window's upper end, is therefore no sign that it's stable. In the other limit, if its carbon can also become graphite with no barrier, which may be too easy, the precursor alone first goes on depositing at 475 °C in rev-vdW-DF2. In rev-vdW-DF2 at 275 °C more of the metal goes into Ni31Si12 than into Ni2Si. It counts as the film because the whole deposit is within 9 at.% of its composition. At 125 °C in r²SCAN+rVV10; 375 °C in optB88-vdW the cycles don't settle, but swing, and their mean is given. Such swings need the model's uniform layer, and may not be real.", "rev-vdW-DF2": 275.0, "r²SCAN+rVV10": 250.0, "optB88-vdW": 250.0, "RPBE": 0.0}, {"member": "NiCp2", "note": "With shared crowding, 0 K. The model keeps such atoms on top, for another dose to remove, so a real film may be less pure, or that solid. The precursor's carbon has no sink in the model's main runs, so any that stays shuts the face, and limits the growth by assumption. A lack of deposition by the precursor alone, or a window's upper end, is therefore no sign that it's stable. In the other limit, if its carbon can also become graphite with no barrier, which may be too easy, the precursor alone first goes on depositing at 450 °C in rev-vdW-DF2.", "rev-vdW-DF2": 250.0, "r²SCAN+rVV10": 275.0, "optB88-vdW": 275.0, "RPBE": 0.0}]}]}